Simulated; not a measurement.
{"series": "W clusters on bare GaAs(110)", "what_changes": "the number of atoms", "about": "These values are gathered from the members' own records, and the series may have further members that aren't given here. A pair of members is compared in the methods that have both. The methods disagree on it if two put it in opposite orders, each by more than any stated margin, and it's otherwise too close to tell if one is within that margin. Signs are counted likewise. A percentage is null where the mean size is within the margin. Agreement between methods doesn't show that they're right.", "quantities": [{"quantity": "energy per atom over the bulk metal, in eV", "methods_and_checks": ["Slab DFT in our DFT code, on the lowest flat and heaped clusters that a search with learned potentials and DFT found. Each semilocal method relaxed those, and any hybrid's or VASP's values are single points. A positive binding is a gain. One that breaks or much stretches a bond of the slab counts as reacted, and is used only where no other was found, or where most clusters react. A cluster is heaped if an atom sits on top of others, or stands over 1.2 Å above one and clearly further from the slab, so an upright one counts. Any other is called flat, and can be tilted, puckered or even three-dimensional. Either may be a saddle. This method missed our own marks against measurements. In r²SCAN+rVV10, dimers' binding on metals had a median error of 47% (0.09 eV; always guessing the measured median gives 34%), too strong in 6 of 14, with the right sign in 10 of 11 changes over 0.1 eV. Lone atoms' binding, nearly all on metals, had a median error of 26% (0.53 eV; always guessing the measured median gives 15%), too strong in 21 of 26, with the right sign in 48 of 62 changes over 0.1 eV. Whether the flat cluster of six is the lower gave the observed wetting in 50 of 59 pairs, and wrongly said 'wets' in 9 and 'does not wet' in 0, while guessing that metals alone are wetted gets 50. No nitride, silica or passivated face was among these. The search can miss a form's lowest cluster, and the slab, its mesh or a sheet's cell can be too small. A search of twice the effort from another seed, on 25 random pairs whose surface mostly stays intact, ended over 0.1 eV lower for 8 of 129 structures and as much higher for 1 (by at most 1.2 eV, or 11% of that one's binding against free atoms). It found 6 forms that the first hadn't, and missed 3. With a denser mesh (and a metal one layer thicker) or a wider sheet, the binding per atom of 12 clusters of four against free atoms moved by at most 0.09 eV (2%). Heaped less flat moved by at most 0.11 eV (10% of its mean size), but for one case whose new search missed the lowest heap, by 2.0 eV."], "members": [{"member": "2 atoms", "note": "The surface reacts, and a lower structure may well have been missed.", "r²SCAN+rVV10": 2.79, "PBEsol": 2.58, "rev-vdW-DF2": 2.56}, {"member": "3 atoms", "note": "The surface reacts, and a lower structure may well have been missed.", "r²SCAN+rVV10": 2.66, "PBEsol": 2.47, "rev-vdW-DF2": 2.42}], "agreement": {"margin": 0.04, "all methods": {"on_each_member's_sign": {"agree": 2, "disagree": 0}, "on_each_pair's_order": {"agree": 1, "disagree": 0}}, "PBEsol against r²SCAN+rVV10": {"on_each_member's_sign": {"agree": 2, "disagree": 0}, "on_each_pair's_order": {"agree": 1, "disagree": 0}, "mean_difference": -0.2, "mean_absolute_difference_as_percent_of_the_mean_size": 7.3, "mean_absolute_difference_in_changes_between_members_as_percent_of_their_mean_size": 15.4}, "rev-vdW-DF2 against r²SCAN+rVV10": {"on_each_member's_sign": {"agree": 2, "disagree": 0}, "on_each_pair's_order": {"agree": 1, "disagree": 0}, "mean_difference": -0.235, "mean_absolute_difference_as_percent_of_the_mean_size": 8.6, "mean_absolute_difference_in_changes_between_members_as_percent_of_their_mean_size": 7.7}}}]}